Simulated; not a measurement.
{"formula": "Ta3Nb4", "space_group": "I4/mmm", "property": "Bader charges", "method": {"name": "r²SCAN, with Bader's analysis of the density", "program": "our DFT code", "known_error": "In our tests on over 100 crystals, our DFT code's and VASP's mean charges of an element differed by 0.01 e in the median, and by about 0.3 e at most, in perchlorates, where our DFT code's match a calculation with all the electrons."}, "notes": ["A Bader charge is not an oxidation state: in a salt it's usually smaller, and in an alloy it also counts how the atoms share the space.", "Our own script averages the atoms' charges, and gives any maximum of the density on a bond between two like atoms of a non-metal or metalloid to those atoms.", "Electrons between the atoms, as in an electride, count as an atom's unless the density has a maximum there.", "The values leave out spin–orbit coupling."], "structure": {"cell": {"a": 3.302, "c": 23.139}, "sites": [["Ta", "2a", 0, 0, 0], ["Ta", "4e", 0, 0, 0.1428], ["Nb", "4e", 0, 0, 0.2853], ["Nb", "4e", 0, 0, 0.4286]], "relaxed_in": "r²SCAN", "starting_structure": "a guess, made by putting other elements into another crystal's structure, and relaxing or resizing it with learned potentials"}, "values": {"mean_charges_e": {"Ta": -0.11, "Nb": 0.08}, "mean_basin_volumes_Å3": {"Ta": 18.9, "Nb": 17.4}}, "ground_state": {"method": "r²SCAN", "program": "our DFT code", "energy_above_hull_meV_per_atom": 8, "magnetic_order": "none"}, "run_times": {"this_property": ["Our DFT code, r²SCAN single point with Bader charges (7 atoms, 675 k-points): 25 s on 4 vCPUs (AMD EPYC)."]}}